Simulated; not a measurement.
{"material": "amorphous As₄₅Te₅₅", "family": "chalcogenide glasses", "design": {"Ge": 0, "As": 45, "Sb": 0, "Si": 0, "Ga": 0, "chalcogens": {"Te": 100}}, "nominal_atomic_percent": {"As": 45, "Te": 55.0}, "method": "One small cell of this glass, which a learned potential quenched from the melt. r²SCAN-D3 in the DFT code relaxed the atoms without spin, in a cell whose volume the potential had set, and HSE06 was run on the result. A gap lies between a cell's highest filled and lowest empty levels at Γ. The gap without tail states leaves about four orbitals per hundred atoms out of each band. The formation energy is from the elements' crystals, with no correction. The quench is many orders of magnitude faster than any real melt's, and the glass has no hydrogen or pores, so a deposited film may be denser or lighter. This composition may crystallise or unmix when it is really melted. In tests r²SCAN-D3 lowered the potential's resting cells by 20 to 75 meV/atom, so the potential's structures are approximate.", "check_against_measurements": "None of these values has been checked against measurements.", "atoms_in_the_cell": {"As": 36, "Te": 44}, "shows_crystalline_order": false, "formation_energy_ev_per_atom": 0.118, "r2scan_gap_ev": 0.368, "r2scan_gap_without_tail_states_ev": 0.929, "hse06_gap_ev": 0.545, "hse06_gap_without_tail_states_ev": 1.226, "relaxation": {"converged": true, "steps": 15, "energy_change_ev": -3.165, "largest_force_left_ev_per_angstrom": 0.046}, "structure_from_the_learned_potential": {"cubic_cell_side_angstrom": 13.676, "positions_angstrom": {"As": [[2.723, 9.342, 8.408], [11.535, 5.283, 11.075], [6.533, 3.412, 3.351], [12.031, 12.861, 2.654], [1.866, 1.251, 11.411], [2.413, 5.586, 11.79], [13.044, 6.148, 9.27], [4.665, 3.088, 6.583], [8.653, 0.845, 2.754], [4.135, 12.515, 8.449], [4.225, 5.677, 10.039], [9.486, 5.595, 9.657], [1.122, 7.258, 1.73], [9.724, 12.869, 5.665], [7.678, 8.543, 8.422], [0.858, 4.149, 9.049], [2.079, 11.522, 9.435], [1.241, 8.098, 4.062], [0.561, 12.166, 7.567], [12.056, 11.904, 13.054], [12.095, 13.402, 5.089], [9.095, 12.157, 3.361], [13.668, 3.038, 6.936], [3.609, 6.429, 1.947], [9.941, 8.025, 9.312], [11.458, 2.076, 4.559], [3.702, 2.622, 12.429], [11.007, 1.415, 2.204], [8.303, 5.872, 1.265], [8.779, 8.557, 11.453], [10.37, 10.481, 0.604], [5.686, 11.506, 10.164], [0.959, 4.668, 5.279], [9.071, 1.556, 5.154], [0.097, 10.206, 3.311], [4.445, 4.297, 4.368]], "Te": [[11.887, 2.69, 10.639], [4.132, 10.618, 6.597], [10.966, 4.673, 7.015], [0.802, 0.121, 2.104], [13.571, 2.19, 12.875], [6.079, 4.308, 0.862], [7.862, 11.204, 8.662], [10.012, 4.01, 0.273], [9.29, 2.291, 8.371], [6.63, 11.259, 3.762], [5.135, 0.481, 13.132], [5.947, 0.763, 6.02], [5.549, 6.8, 6.091], [4.7, 9.046, 10.278], [12.646, 6.357, 5.546], [8.012, 8.332, 5.837], [7.666, 6.192, 11.5], [2.754, 5.573, 7.826], [13.669, 9.611, 7.014], [6.857, 4.585, 7.188], [12.158, 10.654, 10.711], [2.016, 1.344, 6.864], [10.845, 9.689, 6.142], [7.819, 2.327, 13.231], [7.297, 8.694, 2.365], [12.201, 12.894, 9.098], [4.024, 7.292, 13.196], [5.136, 0.282, 3.413], [3.133, 2.44, 2.974], [10.183, 0.081, 12.512], [2.116, 12.059, 3.785], [0.384, 3.837, 2.748], [8.529, 5.083, 3.758], [8.26, 11.78, 13.213], [11.112, 9.072, 3.459], [12.518, 5.827, 1.406], [7.399, 0.663, 9.408], [4.978, 3.129, 10.189], [6.154, 9.544, 0.02], [3.795, 8.583, 3.486], [0.638, 9.69, 0.788], [0.826, 7.544, 10.985], [10.711, 8.112, 13.195], [2.733, 12.757, 12.652]]}}, "structure_relaxed_by_dft": {"cubic_cell_side_angstrom": 13.676, "positions_angstrom": {"As": [[3.096, 9.151, 8.259], [11.749, 5.468, 11.101], [6.478, 3.359, 3.627], [12.104, 12.786, 2.709], [1.981, 1.415, 11.304], [2.262, 5.656, 11.712], [12.995, 6.17, 9.061], [4.458, 3.056, 6.768], [8.588, 1.073, 2.39], [4.011, 12.541, 8.673], [4.165, 5.702, 10.111], [9.516, 5.47, 9.919], [0.911, 7.212, 1.847], [9.729, 13.125, 5.316], [7.651, 8.515, 8.574], [0.757, 4.09, 8.947], [2.099, 11.114, 9.447], [1.208, 8.12, 4.13], [0.619, 11.933, 7.574], [11.789, 12.28, 12.78], [12.129, 0.07, 4.965], [9.021, 12.384, 3.02], [0.009, 2.902, 6.866], [3.3, 6.379, 1.983], [9.889, 7.899, 9.51], [11.424, 2.363, 4.176], [3.737, 2.531, 12.68], [11.001, 1.373, 1.912], [8.368, 5.647, 1.348], [8.724, 8.45, 11.648], [10.323, 10.792, 0.521], [5.772, 11.545, 10.172], [0.846, 4.623, 5.232], [9.183, 1.904, 5.161], [0.02, 10.17, 3.333], [4.386, 4.328, 4.569]], "Te": [[12.02, 2.886, 10.7], [4.309, 10.862, 6.665], [10.868, 4.962, 7.261], [0.791, 13.388, 1.697], [13.665, 2.249, 12.843], [6.053, 4.309, 1.204], [7.914, 11.108, 8.623], [10.13, 3.898, 0.439], [9.987, 2.055, 7.685], [6.851, 11.373, 4.115], [5.15, 0.3, 13.017], [6.054, 0.698, 6.178], [5.691, 6.667, 6.242], [4.724, 9.205, 10.415], [12.422, 6.16, 5.305], [8.172, 7.939, 6.087], [7.72, 6.035, 11.837], [2.82, 5.405, 7.811], [13.487, 9.417, 7.247], [6.781, 4.408, 7.53], [11.852, 10.693, 10.714], [2.031, 1.324, 6.916], [11.05, 10.136, 6.096], [7.718, 1.771, 13.574], [7.302, 8.892, 2.919], [12.298, 12.876, 9.008], [3.984, 7.045, 13.192], [4.594, 0.082, 3.335], [3.29, 2.547, 2.924], [9.797, 0.205, 11.948], [2.23, 12.311, 3.883], [0.419, 3.826, 2.643], [8.49, 5.005, 3.969], [8.102, 11.558, 13.006], [11.24, 9.083, 3.552], [12.24, 5.563, 1.451], [7.471, 1.147, 8.579], [5.132, 3.307, 10.56], [6.429, 9.414, 0.375], [3.733, 8.607, 3.388], [0.568, 9.71, 0.83], [1.013, 7.705, 10.68], [10.935, 8.442, 13.055], [2.541, 12.727, 12.21]]}}, "run_times": ["a learned potential's quench at 0.5 K/ps in LAMMPS, 4 melts to a run, 4 runs (400 atoms): 4,947 to 4,981 s each on 4 vCPUs (Intel Xeon).", "a learned potential's quench of 6 small cells in LAMMPS (80 atoms): 234 s on 4 vCPUs (AMD EPYC).", "r²SCAN-D3 relaxation, 6 runs (80 atoms): 118 to 449 s each on 16 vCPUs (AMD EPYC, Intel Xeon).", "r²SCAN-D3 single point, 6 runs (80 atoms): 11 to 20 s each on 16 vCPUs (AMD EPYC, Intel Xeon).", "HSE06 single point, 6 runs (80 atoms): 24 to 90 s each on 16 vCPUs (AMD EPYC, Intel Xeon)."]}